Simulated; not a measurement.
{"material": "amorphous As₂₇Ge₁₂Sb₅Se₅₆", "family": "chalcogenide glasses", "design": {"Ge": 12, "As": 27, "Sb": 5, "Si": 0, "Ga": 0, "chalcogens": {"Se": 100}}, "nominal_atomic_percent": {"As": 27, "Ge": 12, "Sb": 5, "Se": 56.0}, "method": "One small cell of this glass, which a learned potential quenched from the melt. r²SCAN-D3 in the DFT code relaxed the atoms without spin, in a cell whose volume the potential had set, and HSE06 was run on the result. A gap lies between a cell's highest filled and lowest empty levels at Γ. The gap without tail states leaves about four orbitals per hundred atoms out of each band. The formation energy is from the elements' crystals, with no correction. The quench is many orders of magnitude faster than any real melt's, and the glass has no hydrogen or pores, so a deposited film may be denser or lighter. This composition may crystallise or unmix when it is really melted. In tests r²SCAN-D3 lowered the potential's resting cells by 20 to 75 meV/atom, so the potential's structures are approximate.", "check_against_measurements": "None of these values has been checked against measurements.", "atoms_in_the_cell": {"As": 22, "Ge": 10, "Sb": 4, "Se": 45}, "shows_crystalline_order": false, "formation_energy_ev_per_atom": -0.095, "r2scan_gap_ev": 1.235, "r2scan_gap_without_tail_states_ev": 1.724, "hse06_gap_ev": 1.663, "hse06_gap_without_tail_states_ev": 2.18, "relaxation": {"converged": true, "steps": 36, "energy_change_ev": -2.257, "largest_force_left_ev_per_angstrom": 0.034}, "structure_from_the_learned_potential": {"cubic_cell_side_angstrom": 13.566, "positions_angstrom": {"As": [[11.846, 5.701, 12.774], [10.58, 1.033, 10.467], [5.452, 5.516, 1.473], [1.966, 0.626, 8.265], [0.727, 6.122, 4.524], [11.062, 7.3, 6.633], [1.823, 5.035, 2.541], [9.427, 0.115, 3.349], [11.991, 5.209, 4.185], [10.003, 4.566, 8.666], [7.594, 6.509, 11.778], [6.031, 12.844, 4.375], [11.962, 3.424, 6.015], [4.162, 1.961, 0.831], [6.427, 4.961, 5.748], [8.463, 8.368, 4.876], [0.658, 11.784, 5.822], [7.601, 2.555, 13.203], [11.233, 3.461, 10.464], [8.267, 1.366, 9.518], [6.999, 1.139, 5.906], [3.395, 10.185, 11.229]], "Ge": [[10.735, 4.105, 0.803], [1.762, 9.764, 4.829], [4.208, 6.567, 10.615], [8.693, 7.194, 1.502], [12.347, 12.388, 1.495], [12.477, 11.903, 9.244], [4.167, 3.57, 8.181], [1.666, 13.503, 1.071], [1.415, 2.503, 6.742], [6.585, 9.761, 10.559]], "Sb": [[1.479, 6.675, 0.388], [5.065, 9.165, 4.982], [8.526, 11.624, 10.975], [12.359, 10.148, 12.151]], "Se": [[2.733, 12.888, 6.388], [9.31, 0.554, 5.707], [4.746, 10.441, 9.217], [12.413, 3.629, 2.438], [3.409, 3.464, 5.926], [12.409, 7.296, 0.905], [7.89, 11.825, 3.258], [0.176, 8.341, 3.724], [6.418, 1.204, 1.322], [13.097, 0.953, 0.748], [10.719, 10.308, 9.995], [7.999, 12.689, 8.686], [8.889, 6.164, 5.855], [10.691, 11.423, 0.106], [0.474, 4.736, 12.576], [9.927, 1.947, 0.07], [3.491, 10.349, 3.303], [6.977, 0.921, 11.513], [8.837, 4.884, 1.988], [0.217, 10.507, 7.811], [2.97, 1.016, 2.736], [5.992, 11.288, 6.208], [0.907, 11.282, 1.488], [9.325, 7.797, 12.816], [8.966, 4.389, 10.852], [13.517, 1.863, 5.012], [2.232, 8.126, 10.81], [0.122, 12.2, 11.252], [3.974, 5.453, 13.108], [0.008, 4.203, 7.633], [7.419, 7.688, 9.699], [3.869, 6.086, 3.216], [5.296, 9.415, 12.534], [6.387, 7.751, 1.652], [2.734, 4.93, 9.468], [11.457, 12.401, 3.689], [3.01, 8.633, 6.484], [6.437, 4.293, 8.053], [11.01, 6.741, 8.963], [9.899, 9.4, 6.515], [11.675, 0.407, 8.393], [10.023, 8.432, 3.017], [3.213, 0.273, 12.875], [7.1, 3.055, 4.432], [4.145, 1.325, 9.014]]}}, "structure_relaxed_by_dft": {"cubic_cell_side_angstrom": 13.566, "positions_angstrom": {"As": [[11.843, 5.961, 12.667], [10.973, 1.128, 10.352], [5.129, 5.592, 2.086], [2.187, 0.386, 8.171], [0.557, 6.276, 4.778], [11.769, 7.602, 6.981], [0.871, 4.76, 2.817], [9.473, 0.352, 3.006], [11.715, 5.802, 5.209], [9.955, 4.814, 9.047], [7.264, 6.871, 11.566], [6.28, 12.809, 4.428], [11.756, 3.708, 6.572], [4.48, 1.559, 0.053], [6.195, 4.9, 5.587], [8.289, 7.748, 4.958], [0.333, 11.686, 5.891], [7.7, 2.586, 12.984], [11.727, 3.531, 10.333], [8.762, 1.611, 9.199], [7.173, 1.257, 5.803], [3.581, 9.693, 11.293]], "Ge": [[10.769, 4.403, 0.743], [1.661, 9.807, 4.9], [4.498, 5.879, 11.325], [8.472, 7.328, 1.408], [12.4, 12.595, 1.083], [12.557, 11.628, 9.408], [4.294, 3.391, 8.355], [1.818, 13.424, 0.554], [1.253, 2.489, 7.217], [6.701, 10.002, 10.316]], "Sb": [[1.418, 6.563, 0.919], [4.922, 9.197, 5.016], [8.689, 11.864, 10.688], [11.83, 9.524, 12.218]], "Se": [[2.306, 13.111, 5.927], [9.483, 1.353, 5.226], [4.667, 10.673, 9.309], [12.16, 3.731, 2.546], [2.837, 4.125, 6.617], [12.281, 7.595, 0.814], [8.347, 11.9, 3.654], [13.545, 8.458, 3.873], [6.668, 0.819, 0.812], [13.332, 0.91, 13.522], [10.559, 10.264, 9.631], [8.299, 12.972, 8.382], [8.583, 5.389, 5.408], [10.64, 11.254, 0.214], [0.452, 4.965, 12.592], [10.085, 2.226, 13.344], [3.381, 10.557, 3.433], [7.286, 1.159, 11.063], [8.575, 4.968, 1.51], [0.574, 10.567, 8.003], [3.179, 1.098, 2.047], [6.036, 11.276, 6.27], [0.871, 11.399, 1.43], [9.067, 8.267, 12.859], [8.614, 4.847, 11.049], [13.33, 2.256, 5.395], [2.768, 7.519, 10.717], [0.147, 11.305, 11.427], [3.713, 5.074, 0.074], [13.322, 4.075, 8.485], [7.524, 7.894, 9.446], [3.423, 6.459, 3.401], [5.74, 9.311, 12.399], [6.178, 7.768, 1.875], [3.481, 3.749, 10.522], [11.708, 13.059, 3.299], [2.889, 8.673, 6.567], [6.431, 4.313, 7.916], [11.343, 6.775, 9.208], [9.749, 8.827, 6.518], [12.137, 0.203, 8.444], [9.792, 8.235, 3.14], [3.427, 13.246, 12.401], [6.078, 2.822, 4.351], [4.497, 1.013, 8.151]]}}, "run_times": ["a learned potential's quench at 0.5 K/ps in LAMMPS, 4 melts to a run, 4 runs (400 atoms): 8,102 to 8,425 s each on 4 vCPUs (AMD EPYC).", "a learned potential's quench of 6 small cells in LAMMPS (82 atoms): 215 s on 4 vCPUs (AMD EPYC).", "r²SCAN-D3 relaxation, 6 runs (80 to 82 atoms): 113 to 805 s each on 16 vCPUs (AMD EPYC, Intel Xeon).", "r²SCAN-D3 single point, 6 runs (80 to 82 atoms): 13 to 31 s each on 16 vCPUs (AMD EPYC, Intel Xeon).", "HSE06 single point, 6 runs (80 to 82 atoms): 32 to 91 s each on 16 vCPUs (AMD EPYC, Intel Xeon)."]}